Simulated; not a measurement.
{"material": "R-3m SrCN₂(01-12) on P-3m1 CaMg₂Sb₂(0001)", "family": "junctions of semiconductors and insulators", "design": {"substrate": "CaMg2Sb2", "film": "SrCN2", "fit": 1}, "method": "One abrupt interface between two stoichiometric slabs in vacuum, at 0 K, with the film strained to the substrate. Indices are on the axes of each space group's standard setting. Each crystal was relaxed beforehand in r²SCAN+rVV10 in VASP. The learned potential PET-MAD ranked its faces and endings, and with D3 chose the arrangement, and but for magnetic metals and some other magnets set the film's thinning and inner displacements and each slab's far face, which DFT holds as they are. r²SCAN+rVV10 in our DFT code (PAW, 480 eV, dipole correction) relaxed up to 6 Å on each side of the interface, and the same atoms of each slab alone, for up to three pairs of endings. The values are those of the pair with the highest work of separation less the cost of its two cuts, which is the potential's less what the bare slabs gain in DFT. Band edges are those of the unstrained bulk crystals in HSE06, plus any spin–orbit shift from r²SCAN in VASP, lined up by the atoms' potentials in each slab's middle, and followed to the interface along any field there.", "check_against_measurements": {"summary": "The valence offsets were compared with published measurements on 103 pairs, whatever face was measured, and the conduction offsets on 40, many of them derived from measured gaps. They were 0.91 and 0.93 eV off (root mean square). Half of the valence offsets were within 0.38 eV, but 19 missed by over 1 eV, and the worst by 3.9 eV. Sorted afterwards, those with a face that is said to be made neutral by a partly filled plane, or with a warning of a field, did no better than predicting no change, and those with a gap of over 6 eV were about 1.2 eV off. The work and the dipole are unchecked. About a fifth of the library was added after this comparison: most of its magnets, ordered alloys and semimetals, every crystal of over 24 atoms, and those with Pr, Nd or a noble gas.", "properties": {"valence offset": {"bar": "missed, with a mean error in a change of 0.92 eV, against a bar of 0.35 and 1.76 for predicting no change", "least_change_taken_as_resolved": "0.95 eV"}, "conduction offset": {"bar": "missed, with a mean error in a change of 0.70 eV, against a bar of 0.35 and 1.42 for predicting no change", "least_change_taken_as_resolved": "0.95 eV"}}}, "known_limit": "Our DFT code often warns that a k-mesh, which is shifted off Γ, lacks the crystal's symmetry. For 107 bulk crystals with that warning, the HSE06 gaps were within 0.1 eV of VASP's. Its effect on the slabs is untested.", "warnings": ["Nothing tests how far the two crystals would react in time, or whether this interface could be grown. Other faces, endings or oxygen contents can give very different values."], "caution": "Some of these results are doubtful; see the notes after them.", "substrate": {"formula": "CaMg2Sb2", "space_group": "P-3m1", "lattice_lengths_A": [4.652, 4.652, 7.538], "face": "(0001)", "cells_in_the_ending": 1, "outer_planes_before_relaxing": "Mg, Sb at 0.9 Å, Ca at 2.8 Å", "on_the_relaxed_bare_face": "each element's outermost atom lies at a depth of 0.0 Å for Mg, 0.6 Å for Sb and 2.6 Å for Ca", "hse06_gap_eV": 1.17, "r2scan_rvv10_gap_without_spin_orbit_coupling_eV": 1.15, "spin_orbit_coupling_included": true, "bare_ionisation_energy_eV": 3.88, "bare_electron_affinity_eV": 2.7}, "film": {"formula": "SrCN2", "space_group": "R-3m", "lattice_lengths_A": [3.952, 3.952, 15.122], "face": "(01-12)", "cells_in_the_ending": 1, "outer_planes_before_relaxing": "N, SrC at 0.5 Å, N at 1.0 Å", "on_the_relaxed_bare_face": "each element's outermost atom lies at a depth of 0.0 Å for N, 0.4 Å for C and 0.4 Å for Sr", "note": "The lattice lengths are the unstrained crystal's, and the bare levels the strained film's.", "hse06_gap_eV": 4.41, "r2scan_rvv10_gap_without_spin_orbit_coupling_eV": 3.46, "spin_orbit_coupling_included": true, "bare_ionisation_energy_eV": 5.13, "bare_electron_affinity_eV": 0.73}, "fit": "6 cells of SrCN₂(01-12) on 7 of CaMg₂Sb₂(0001), with [2-1-10] along [1-100], in 131.2 Å² and 249 atoms; the film is strained by +1.9% and −1.9% in the plane and +0.5% along its normal", "values": {"valence_offset_eV": -3.07, "conduction_offset_eV": 0.17, "work_of_separation_J_per_m2": 0.86, "shortest_distance_across_A": 2.13, "interface_dipole_eV": -1.81, "alignment": "straddling (type I), with the lower conduction edge in CaMg₂Sb₂ and the higher valence edge in CaMg₂Sb₂"}, "standard_errors": {}, "definitions": {"valence_offset_eV": "The film's valence edge less the substrate's.", "conduction_offset_eV": "The film's conduction edge less the substrate's.", "work_of_separation_J_per_m2": "The energy to part the interface into two relaxed slabs, with the film still strained.", "shortest_distance_across_A": "The shortest distance between an atom of the substrate and one of the film.", "interface_dipole_eV": "How far joining raises the film's levels against the substrate's, from where a common vacuum level puts them."}, "search": ["the learned potential PET-MAD, with D3's dispersion, relaxed 32 placings, and has a work of separation of 1.01 J/m² for this one", "CaMg₂Sb₂ ends, before relaxing and in one cell of its face, in Mg, Sb at 0.9 Å, Ca at 2.8 Å", "SrCN₂ ends, before relaxing and in one cell of its face, in N, SrC at 0.5 Å, N at 1.0 Å"], "other_endings": [], "bonding": "shortest distance across 2.13 Å (N–Mg, the film's atom first); contacts within 1.17 times their covalent radii and 0.7 Å of both atoms' shortest: N–Mg 5.3 per nm² at 2.13–2.44 Å, Sr–Sb 4.6 per nm² at 3.39–3.80 Å", "structure": {"cell_A": [[0.0, 8.057, 0.0], [-16.281, -4.029, 0.0], [0.0, 0.0, 53.76]], "symbols": "Mg Sb Ca Sb Mg Mg Sb Ca Sb Mg Mg Sb Ca Sb Mg Mg Sb Ca Sb Mg Mg Sb Ca Sb Mg Mg Sb Ca Sb Mg Mg Sb Ca Sb Mg Mg Sb Ca Sb Mg Mg Sb Ca Sb Mg Mg Sb Ca Sb Mg Mg Sb Ca Sb Mg Mg Sb Ca Sb Mg Mg Sb Ca Sb Mg Mg Sb Ca Sb Mg Mg Sb Ca Sb Mg Mg Sb Ca Sb Mg Mg Sb Ca Sb Mg Mg Sb Ca Sb Mg Mg Sb Ca Sb Mg Mg Sb Ca Sb Mg Mg Sb Ca Sb Mg N Sr C N N Sr C N N Sr C N N Sr C N N Sr C N N Sr C N N Sr C N N Sr C N N Sr C N N Sr C N N Sr C N N Sr C N N Sr C N N Sr C N N Sr C N N Sr C N N Sr C N N Sr C N N Sr C N N Sr C N N Sr C N N Sr C N N Sr C N N Sr C N N Sr C N N Sr C N N Sr C N N Sr C N N Sr C N N Sr C N N Sr C N N Sr C N N Sr C N N Sr C N N Sr C N N Sr C N", "substrate_atoms": 105, "positions_from_the_learned_potential_A": [[-11.63, 1.35, 7.39], [-13.96, 2.69, 7.99], [-13.95, 0.0, 9.95], [-11.63, 1.34, 11.77], [-13.96, 2.69, 12.7], [-11.63, 1.34, 14.68], [-13.96, 2.69, 15.61], [-13.96, -0.0, 17.46], [-11.63, 1.34, 19.31], [-13.96, 2.69, 20.24], [-11.63, 1.34, 22.22], [-13.95, 2.67, 23.12], [-13.96, 0.0, 25.08], [-11.46, 1.38, 26.91], [-13.86, 2.69, 27.7], [-6.98, 1.35, 7.39], [-9.3, 2.69, 7.99], [-9.3, 0.0, 9.95], [-6.98, 1.34, 11.77], [-9.3, 2.69, 12.7], [-6.98, 1.34, 14.68], [-9.3, 2.69, 15.61], [-9.3, 0.0, 17.46], [-6.98, 1.34, 19.31], [-9.3, 2.69, 20.24], [-6.98, 1.34, 22.22], [-9.3, 2.69, 23.12], [-9.27, 0.04, 25.0], [-6.71, 1.31, 26.89], [-8.96, 2.76, 27.59], [-9.31, 5.38, 7.39], [-11.63, -1.34, 7.99], [-11.63, 4.03, 9.95], [-9.3, 5.37, 11.77], [-11.63, -1.34, 12.7], [-9.3, 5.37, 14.68], [-11.63, -1.34, 15.61], [-11.63, 4.03, 17.46], [-9.3, 5.37, 19.31], [-11.63, -1.34, 20.24], [-9.3, 5.37, 22.22], [-11.64, -1.34, 23.13], [-11.7, 4.01, 25.01], [-9.46, 5.34, 26.67], [-11.73, -1.32, 27.7], [-2.33, 1.35, 7.39], [-4.65, 2.69, 7.99], [-4.65, 0.0, 9.95], [-2.33, 1.34, 11.77], [-4.65, 2.69, 12.7], [-2.33, 1.34, 14.68], [-4.65, 2.69, 15.61], [-4.65, 0.0, 17.46], [-2.33, 1.34, 19.31], [-4.65, 2.69, 20.24], [-2.33, 1.34, 22.22], [-4.66, 2.69, 23.1], [-4.68, -0.05, 24.94], [-2.31, 1.27, 26.42], [-4.27, 2.81, 27.54], [-4.65, 5.38, 7.39], [-6.98, -1.34, 7.99], [-6.97, 4.03, 9.95], [-4.65, 5.37, 11.77], [-6.98, -1.34, 12.7], [-4.65, 5.37, 14.68], [-6.98, -1.34, 15.61], [-6.98, 4.03, 17.46], [-4.65, 5.37, 19.31], [-6.98, -1.34, 20.24], [-4.65, 5.37, 22.22], [-6.99, -1.35, 23.1], [-6.95, 4.03, 25.01], [-4.86, 5.45, 26.95], [-7.42, -1.26, 27.79], [-13.96, -2.68, 7.39], [-0.0, 2.69, 7.99], [-16.28, -4.03, 9.95], [-13.96, -2.69, 11.77], [0.0, 2.69, 12.7], [-13.96, -2.69, 14.68], [0.0, 2.69, 15.61], [0.0, 0.0, 17.46], [-13.96, -2.69, 19.31], [0.0, 2.69, 20.24], [-13.96, -2.69, 22.22], [-16.27, -1.34, 23.11], [-16.22, 3.98, 24.99], [-14.08, -2.65, 26.94], [-0.24, 2.69, 27.57], [-0.0, 5.38, 7.39], [-2.33, 6.72, 7.99], [-2.32, 4.03, 9.95], [0.0, 5.37, 11.77], [-2.33, 6.71, 12.7], [0.0, 5.37, 14.68], [-2.33, 6.71, 15.61], [-2.33, 4.03, 17.46], [0.0, 5.37, 19.31], [-2.33, 6.71, 20.24], [0.0, 5.37, 22.22], [-2.32, 6.71, 23.09], [-2.31, 4.1, 24.95], [-0.05, 5.42, 26.94], [-2.5, 6.82, 27.73], [-13.18, -3.05, 46.37], [-11.68, -1.04, 45.93], [-14.33, 0.98, 45.96], [-15.49, 0.98, 45.52], [-11.88, -1.03, 43.38], [-10.27, 0.98, 42.89], [-12.99, -1.03, 42.85], [-14.09, -1.03, 42.31], [-10.58, 5.07, 40.28], [-14.38, -1.08, 39.71], [-11.67, 0.94, 39.71], [-12.75, 0.83, 39.14], [-14.62, -0.98, 37.14], [-13.0, 0.94, 36.58], [-10.28, -1.08, 36.57], [-11.37, -1.18, 36.01], [-13.22, -3.17, 33.93], [-11.71, -1.12, 33.44], [-14.37, 0.9, 33.41], [-15.49, 0.88, 32.9], [-11.62, -1.24, 29.83], [-15.53, 0.87, 30.32], [-12.76, -1.15, 30.32], [-13.84, -1.05, 30.85], [-7.75, 5.01, 46.37], [-6.26, -1.04, 45.93], [-8.9, 0.98, 45.96], [-10.06, 0.98, 45.52], [-6.46, -1.03, 43.38], [-4.84, 0.98, 42.89], [-7.56, -1.03, 42.85], [-8.67, -1.03, 42.31], [-5.16, 5.07, 40.28], [-8.95, -1.08, 39.71], [-6.24, 0.94, 39.71], [-7.32, 0.83, 39.14], [-9.2, -0.98, 37.14], [-7.57, 0.94, 36.58], [-4.85, -1.08, 36.57], [-5.94, -1.18, 36.01], [-7.82, 4.95, 33.92], [-6.14, -1.12, 33.49], [-8.94, 0.82, 33.33], [-10.04, 0.79, 32.77], [-6.21, -1.14, 30.93], [-10.12, 0.86, 30.19], [-7.29, -1.1, 30.37], [-8.36, -1.09, 29.76], [-2.33, 5.01, 46.37], [-0.83, 7.02, 45.93], [-3.48, 0.98, 45.96], [-4.64, 0.98, 45.52], [-1.03, 7.02, 43.38], [-15.7, -3.05, 42.89], [-2.14, 7.03, 42.85], [-3.24, 7.02, 42.31], [-16.01, 1.04, 40.28], [-3.53, 6.98, 39.71], [-0.81, 0.94, 39.71], [-1.9, 0.83, 39.14], [-3.77, 7.08, 37.14], [-2.14, 0.94, 36.58], [-15.71, 2.95, 36.57], [-0.51, 6.88, 36.01], [-2.34, 4.89, 33.92], [-0.75, 6.94, 33.47], [-3.47, 0.92, 33.37], [-4.57, 0.93, 32.82], [-0.74, 7.0, 30.86], [-4.76, 0.85, 30.27], [-1.84, 7.01, 30.34], [-2.96, 7.0, 29.81], [-13.18, 0.98, 46.37], [-11.68, 2.99, 45.93], [-14.33, -3.05, 45.96], [-15.49, -3.05, 45.52], [-11.88, 3.0, 43.38], [-10.27, 5.01, 42.89], [-12.99, 3.0, 42.85], [-14.09, 2.99, 42.31], [-10.58, 1.04, 40.28], [-14.38, 2.95, 39.71], [-11.67, 4.97, 39.71], [-12.75, 4.86, 39.14], [-14.62, 3.05, 37.14], [-13.0, -3.09, 36.58], [-10.28, 2.95, 36.57], [-11.37, 2.85, 36.01], [-13.25, 0.93, 33.91], [-11.54, 2.9, 33.44], [-14.33, -3.15, 33.43], [-15.45, -3.14, 32.91], [-11.66, 2.95, 30.81], [-15.29, -3.17, 30.34], [-12.75, 2.84, 30.3], [-13.88, 2.75, 29.8], [-7.75, 0.98, 46.37], [-6.26, 2.99, 45.93], [-8.9, 5.01, 45.96], [-10.06, 5.01, 45.52], [-6.46, 3.0, 43.38], [-4.84, 5.01, 42.89], [-7.56, 3.0, 42.85], [-8.67, 2.99, 42.31], [-5.16, 1.04, 40.28], [-8.95, 2.95, 39.71], [-6.24, 4.97, 39.71], [-7.32, 4.86, 39.14], [-9.2, 3.05, 37.14], [-7.57, 4.97, 36.58], [-4.85, 2.95, 36.57], [-5.94, 2.85, 36.01], [-7.85, 0.88, 33.9], [-6.22, 2.91, 33.42], [-8.92, 4.99, 33.37], [-10.02, 5.02, 32.81], [-6.36, 2.95, 30.72], [-9.97, 4.91, 30.23], [-7.45, 2.89, 30.17], [-8.58, 2.85, 29.68], [-2.33, 0.98, 46.37], [-0.83, 2.99, 45.93], [-3.48, 5.01, 45.96], [-4.64, 5.01, 45.52], [-1.03, 3.0, 43.38], [-15.7, 0.98, 42.89], [-2.14, 3.0, 42.85], [-3.24, 2.99, 42.31], [-16.01, -2.99, 40.28], [-3.53, 2.95, 39.71], [-0.81, 4.97, 39.71], [-1.9, 4.86, 39.14], [-3.77, 3.05, 37.14], [-2.14, 4.97, 36.58], [-15.71, -1.08, 36.57], [-0.51, 2.85, 36.01], [-2.37, 0.92, 33.91], [-0.72, 2.89, 33.52], [-3.45, 4.89, 33.41], [-4.57, 4.89, 32.9], [-0.81, 2.74, 29.76], [-4.64, 4.96, 30.33], [-2.04, 2.8, 29.68], [-3.26, 2.88, 29.61]], "relaxed_positions_A": [[-11.63, 1.35, 7.39], [-13.96, 2.69, 7.99], [-13.95, 0.0, 9.95], [-11.63, 1.34, 11.77], [-13.96, 2.69, 12.7], [-11.63, 1.34, 14.68], [-13.96, 2.69, 15.61], [-13.96, 0.0, 17.46], [-11.63, 1.34, 19.31], [-13.96, 2.69, 20.24], [-11.63, 1.34, 22.22], [-13.96, 2.67, 23.16], [-13.97, 0.01, 25.06], [-11.46, 1.41, 26.98], [-13.85, 2.72, 27.72], [-6.98, 1.35, 7.39], [-9.3, 2.69, 7.99], [-9.3, 0.0, 9.95], [-6.98, 1.34, 11.77], [-9.3, 2.69, 12.7], [-6.98, 1.34, 14.68], [-9.3, 2.69, 15.61], [-9.3, 0.0, 17.46], [-6.98, 1.34, 19.31], [-9.3, 2.69, 20.24], [-6.98, 1.34, 22.22], [-9.3, 2.69, 23.15], [-9.3, 0.02, 24.98], [-6.7, 1.33, 26.96], [-8.96, 2.77, 27.6], [-9.31, 5.38, 7.39], [-11.63, -1.34, 7.99], [-11.63, 4.03, 9.95], [-9.3, 5.37, 11.77], [-11.63, -1.34, 12.7], [-9.3, 5.37, 14.68], [-11.63, -1.34, 15.61], [-11.63, 4.03, 17.46], [-9.3, 5.37, 19.31], [-11.63, -1.34, 20.24], [-9.3, 5.37, 22.22], [-11.64, -1.34, 23.16], [-11.68, 4.02, 24.99], [-9.48, 5.37, 26.74], [-11.75, -1.29, 27.75], [-2.33, 1.35, 7.39], [-4.65, 2.69, 7.99], [-4.65, 0.0, 9.95], [-2.33, 1.34, 11.77], [-4.65, 2.69, 12.7], [-2.33, 1.34, 14.68], [-4.65, 2.69, 15.61], [-4.65, 0.0, 17.46], [-2.33, 1.34, 19.31], [-4.65, 2.69, 20.24], [-2.33, 1.34, 22.22], [-4.65, 2.7, 23.13], [-4.67, -0.02, 24.94], [-2.31, 1.26, 26.58], [-4.31, 2.83, 27.53], [-4.65, 5.38, 7.39], [-6.98, -1.34, 7.99], [-6.97, 4.03, 9.95], [-4.65, 5.37, 11.77], [-6.98, -1.34, 12.7], [-4.65, 5.37, 14.68], [-6.98, -1.34, 15.61], [-6.98, 4.03, 17.46], [-4.65, 5.37, 19.31], [-6.98, -1.34, 20.24], [-4.65, 5.37, 22.22], [-6.99, -1.34, 23.13], [-6.97, 4.04, 24.98], [-4.88, 5.47, 26.98], [-7.39, -1.26, 27.78], [-13.96, -2.68, 7.39], [-0.0, 2.69, 7.99], [-16.28, -4.03, 9.95], [-13.96, -2.69, 11.77], [0.0, 2.69, 12.7], [-13.96, -2.69, 14.68], [0.0, 2.69, 15.61], [0.0, 0.0, 17.46], [-13.96, -2.69, 19.31], [0.0, 2.69, 20.24], [-13.96, -2.69, 22.22], [-16.27, -1.34, 23.14], [-16.24, 4.01, 24.99], [-14.11, -2.61, 27.04], [-0.26, 2.73, 27.66], [-0.0, 5.38, 7.39], [-2.33, 6.72, 7.99], [-2.32, 4.03, 9.95], [0.0, 5.37, 11.77], [-2.33, 6.71, 12.7], [0.0, 5.37, 14.68], [-2.33, 6.71, 15.61], [-2.33, 4.03, 17.46], [0.0, 5.37, 19.31], [-2.33, 6.71, 20.24], [0.0, 5.37, 22.22], [-2.32, 6.71, 23.13], [-2.3, 4.07, 24.93], [-0.05, 5.44, 27.02], [-2.51, 6.78, 27.76], [-13.11, -3.06, 46.32], [-11.61, -1.05, 45.88], [-14.25, 0.97, 45.91], [-15.42, 0.97, 45.47], [-11.81, -1.04, 43.33], [-10.2, 0.97, 42.84], [-12.91, -1.04, 42.8], [-14.02, -1.05, 42.26], [-10.51, 5.05, 40.23], [-14.31, -1.09, 39.66], [-11.59, 0.92, 39.66], [-12.68, 0.82, 39.09], [-14.55, -0.99, 37.09], [-12.92, 0.92, 36.53], [-10.21, -1.09, 36.52], [-11.29, -1.19, 35.96], [-13.2, -3.2, 33.94], [-11.74, -1.14, 33.31], [-14.35, 0.9, 33.44], [-15.48, 0.87, 32.96], [-11.62, -1.24, 29.94], [-15.48, 0.83, 30.32], [-12.75, -1.18, 30.45], [-13.83, -1.11, 31.0], [-7.68, 4.99, 46.32], [-6.18, -1.05, 45.88], [-8.83, 0.97, 45.91], [-9.99, 0.97, 45.47], [-6.38, -1.04, 43.33], [-4.77, 0.97, 42.84], [-7.49, -1.04, 42.8], [-8.59, -1.05, 42.26], [-5.08, 5.05, 40.23], [-8.88, -1.09, 39.66], [-6.16, 0.92, 39.66], [-7.25, 0.82, 39.09], [-9.12, -0.99, 37.09], [-7.5, 0.92, 36.53], [-4.78, -1.09, 36.52], [-5.86, -1.19, 35.96], [-7.81, 4.93, 33.92], [-6.14, -1.12, 33.44], [-8.93, 0.81, 33.35], [-10.02, 0.76, 32.79], [-6.18, -1.15, 30.93], [-10.1, 0.84, 30.15], [-7.29, -1.12, 30.4], [-8.36, -1.1, 29.81], [-2.25, 4.99, 46.32], [-0.75, 7.01, 45.88], [-3.4, 0.97, 45.91], [-4.56, 0.97, 45.47], [-0.95, 7.01, 43.33], [-15.62, -3.06, 42.84], [-2.06, 7.01, 42.8], [-3.17, 7.01, 42.26], [-15.93, 1.02, 40.23], [-3.45, 6.97, 39.66], [-0.74, 0.92, 39.66], [-1.82, 0.82, 39.09], [-3.7, 7.07, 37.09], [-2.07, 0.92, 36.53], [-15.63, 2.94, 36.52], [-0.44, 6.86, 35.96], [-2.32, 4.86, 33.93], [-0.75, 6.92, 33.42], [-3.47, 0.91, 33.38], [-4.56, 0.92, 32.82], [-0.71, 6.95, 30.88], [-4.73, 0.82, 30.17], [-1.83, 6.94, 30.39], [-2.95, 6.93, 29.87], [-13.11, 0.96, 46.32], [-11.61, 2.98, 45.88], [-14.25, -3.06, 45.91], [-15.42, -3.06, 45.47], [-11.81, 2.98, 43.33], [-10.2, 5.0, 42.84], [-12.91, 2.98, 42.8], [-14.02, 2.98, 42.26], [-10.51, 1.02, 40.23], [-14.31, 2.94, 39.66], [-11.59, 4.95, 39.66], [-12.68, 4.85, 39.09], [-14.55, 3.04, 37.09], [-12.92, -3.1, 36.53], [-10.21, 2.94, 36.52], [-11.29, 2.84, 35.96], [-13.22, 0.94, 33.92], [-11.51, 2.89, 33.39], [-14.33, -3.19, 33.45], [-15.45, -3.18, 32.96], [-11.62, 2.94, 30.83], [-15.3, -3.21, 30.32], [-12.74, 2.83, 30.34], [-13.87, 2.73, 29.85], [-7.68, 0.96, 46.32], [-6.18, 2.98, 45.88], [-8.83, 5.0, 45.91], [-9.99, 5.0, 45.47], [-6.38, 2.98, 43.33], [-4.77, 5.0, 42.84], [-7.49, 2.98, 42.8], [-8.59, 2.98, 42.26], [-5.08, 1.02, 40.23], [-8.88, 2.94, 39.66], [-6.16, 4.95, 39.66], [-7.25, 4.85, 39.09], [-9.12, 3.04, 37.09], [-7.5, 4.95, 36.53], [-4.78, 2.94, 36.52], [-5.86, 2.84, 35.96], [-7.84, 0.87, 33.92], [-6.21, 2.89, 33.35], [-8.91, 4.98, 33.37], [-10.01, 5.02, 32.82], [-6.34, 2.92, 30.75], [-9.96, 4.9, 30.18], [-7.45, 2.88, 30.23], [-8.57, 2.84, 29.71], [-2.25, 0.96, 46.32], [-0.75, 2.98, 45.88], [-3.4, 5.0, 45.91], [-4.56, 5.0, 45.47], [-0.95, 2.98, 43.33], [-15.62, 0.97, 42.84], [-2.06, 2.98, 42.8], [-3.17, 2.98, 42.26], [-15.93, -3.0, 40.23], [-3.45, 2.94, 39.66], [-0.74, 4.95, 39.66], [-1.82, 4.85, 39.09], [-3.7, 3.04, 37.09], [-2.07, 4.95, 36.53], [-15.63, -1.09, 36.52], [-0.44, 2.84, 35.96], [-2.36, 0.91, 33.93], [-0.72, 2.87, 33.4], [-3.45, 4.87, 33.44], [-4.58, 4.88, 32.94], [-0.8, 2.75, 29.94], [-4.65, 4.94, 30.32], [-2.03, 2.82, 29.85], [-3.25, 2.89, 29.72]], "largest_force_eV_per_A": 0.077}, "notes_on_the_results": {"warnings": ["The joined cell has rearranged, moving an atom of N in SrCN₂ by 1.3 Å, and another search could end elsewhere."]}, "run_times": ["structure search with the learned potential PET-MAD and D3 (249 atoms): 723 s on 16 vCPUs (AMD EPYC).", "r²SCAN+rVV10 potentials and edges of a bulk crystal in our DFT code, 2 runs (4 to 5 atoms): 6 to 8 s each on 16 vCPUs (AMD EPYC, Intel Xeon).", "HSE06 band edges of a bulk crystal in our DFT code, 2 runs (4 to 5 atoms): 6 to 7 s each on 16 vCPUs (AMD EPYC).", "r²SCAN+rVV10 relaxation of a slab in our DFT code, 3 runs (105 to 249 atoms): 90 to 1,019 s each on 16 vCPUs (AMD EPYC).", "r²SCAN+rVV10 single point of a slab in our DFT code, 3 runs (105 to 249 atoms): 126 to 672 s each on 16 vCPUs (AMD EPYC)."]}